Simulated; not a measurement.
{"formula": "ScRh3Ga2", "space_group": "P-3m1", "property": "orbital make-up of the electronic states", "method": {"name": "r²SCAN, with Löwdin's projections of the states", "program": "our DFT code", "known_error": "In our tests on 61 crystals, our DFT code and VASP agreed within 0.05 eV on a centre and 1 point on a share nine times in ten, but another choice of orbitals often changes a share by 10 to 60% of itself, and typically moves a centre by 0.1 eV, or by 0.3 for an early metal's d and 0.7 for a metal's p."}, "notes": ["Our DFT code projects the states on free atoms' orbitals, made orthogonal by Löwdin's method, and our own script averages over energy, so counts and shares are approximate.", "A shell's centre is the mean energy of the middle 80% of its filled states, over all its element's atoms, and its marks are the means around their 10% and 90% points. Its count includes its share of the bonds, so a formally empty shell has one too.", "Energies are from the Fermi level, and states are counted down to −12 eV, or −17 for Sc 3d, Ga 4s and Ga 4p. A shell may have gaps between its marks, so its centre is a mean and needn't be a level. Weight in a distant band can pull a mark far out, and the centre too.", "Densities of states are of both spins, and are converged to about 5%, except beside narrow peaks and in dips. Those at the Fermi level are averaged over about 0.1 eV, so beside a steep edge they take in its tail.", "The rest of the states lies in shells that aren't named, such as most elements' outer s, or in no orbital, as between the atoms. Most metals' empty p shells aren't projected on, so their neighbours' counts and shares take in part of that weight.", "The d shell of Sc is wide enough to take in part of the neighbours' states, so its weight in the filled states and at the Fermi level can be too high."], "caution": "The crystal's structure or ground state is in some doubt; see the notes after the results.", "values": {"filled_shells": {"Sc 3d": {"electrons_per_atom": 1.8, "centre_eV": -3.39, "lower_mark_eV": -6.3, "upper_mark_eV": -1.2}, "Rh 4d": {"electrons_per_atom": 8.4, "centre_eV": -3.18, "lower_mark_eV": -5.1, "upper_mark_eV": -1.7}, "Ga 4s": {"electrons_per_atom": 1.1, "centre_eV": -7.86, "lower_mark_eV": -9.6, "upper_mark_eV": -3.5}, "Ga 4p": {"electrons_per_atom": 2.2, "centre_eV": -4.15, "lower_mark_eV": -7.1, "upper_mark_eV": -1.5}}, "states_at_the_fermi_level_per_eV_per_atom": 0.24, "mean_states_per_eV_per_atom_in_ranges_from_the_fermi_level": {"−1.5 to 0 eV": 0.28, "−0.3 to 0 eV": 0.18, "0 to 0.3 eV": 0.49, "0 to 1.5 eV": 0.49}, "shares_at_the_fermi_level_percent": {"Rh 4d": 52, "Ga 4p": 23, "Sc 3d": 15, "Ga 4s": 3, "the rest": 7}, "states_at_the_fermi_level_per_eV_per_atom_of_its_element": {"Sc 3d": 0.22, "Rh 4d": 0.25, "Ga 4s": 0.019, "Ga 4p": 0.16}}, "structure": {"cell": {"a": 4.339, "c": 5.285}, "sites": [["Sc", "1a", 0, 0, 0], ["Rh", "1b", 0, 0, 0.5], ["Rh", "2d", "1/3", "2/3", 0.1849], ["Ga", "2d", "1/3", "2/3", 0.6763]], "relaxed_in": "r²SCAN", "starting_structure": "a guess, made by putting other elements into another crystal's structure, and relaxing or resizing it with learned potentials"}, "ground_state": {"method": "r²SCAN", "program": "our DFT code", "energy_above_hull_meV_per_atom": 3, "magnetic_order": "none"}, "notes_on_the_results": {"notes": ["Within 1.5 eV of the Fermi level the density of states, per eV and atom and averaged over about 0.1 eV, is highest (0.76) at +0.35 eV. It stays above half of that from +0.08 to +1.08 eV. Within 1.5 eV of the Fermi level it is lowest (0.16) at −0.30 eV.", "The remaining notes are on the crystal's structure and ground state.", "Learned potentials relaxed some other structures of this formula and put them higher, and DFT didn't calculate them, so one may still be lower."]}, "run_times": {"this_property": ["Our DFT code, r²SCAN single point with density of states (6 atoms, 700 k-points, 4,212-point k-mesh for the density of states): 16 s on 16 vCPUs (AMD EPYC)."]}}